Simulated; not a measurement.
{"series": "Selective deposition: GaCl₃ [gallium trichloride] on a layer of BuSH [butanethiol] on each surface", "what_changes": "the surface", "about": "These values are gathered from the members' own records, and the series may have further members that aren't given here. A pair of members is compared in the methods that have both. The methods disagree on it if two put it in opposite orders, each by more than any stated margin, and it's otherwise too close to tell if one is within that margin. Signs are counted likewise. A percentage is null where the mean size is within the margin. Agreement between methods doesn't show that they're right.", "quantities": [{"quantity": "the whole precursor's adsorption energy on the full layer, in eV", "methods_and_checks": ["Plane-wave PAW DFT on slabs in the DFT code. Learned potentials proposed the structures, r²SCAN+rVV10 converged them, and any other method is a single point on those. Energies have no zero-point terms. Each member has the fastest of its searched reactions, by transition-state theory at 250 °C and 10 Pa, so the sort can change along the series. A product can fall back until its by-product leaves, or until a further step uses it up, which is assumed to take a second. An H atom that splits off an arriving molecule on a metal is assumed not to return. The layer is one packing in a small periodic cell, on an ideal slab, and a missing molecule repeats in every cell. A real layer has a range of gaps, and boundaries and dirt, and can spread aside to make room. A co-reactant can also change it, as by hydrolysing a silane's remaining ligands. So these numbers don't say whether a real film grows. No barrier in a layer has been checked against a measurement. Forty cases on layers were searched again, from another seed and with twice the effort. In r²SCAN+rVV10, 76 bound states moved by 0.06 eV on average (5% of the binding), and three were lower by 0.2 to 0.9 eV. 126 reactions' tops moved by 0.15 eV (13% of their mean distance from the gas's level): 12 were lower by 0.2 to 1.3 eV, and 14 higher by 0.2 to 1.0. So the fastest rate at 250 °C moved over a hundredfold on 17 of 75 faces. Both searches share their potentials and their rules for sites, and can miss the same path. These are calculated steps on ideal slabs, and no forecast of whether or where a film grows, even where the methods agree. A rule that we built on such steps called 22 of 50 published cases of selective deposition rightly (44%), where always saying “no selectivity” gets 25."], "members": [{"member": "amorphous HfO₂ with 6.7 OH per nm²", "r²SCAN+rVV10": -1.79, "rev-vdW-DF2": -1.54, "optB88-vdW": -1.74, "HSE06-D3(BJ)": -1.89, "ωB97M-V": -1.82}, {"member": "bare TiN(100)", "r²SCAN+rVV10": -0.42, "rev-vdW-DF2": -0.33, "optB88-vdW": -0.47}]}, {"quantity": "the energy of the fastest reaction's top on the full layer, from the reactants, in eV"}, {"quantity": "the whole precursor's adsorption energy on the layer with one molecule missing, in eV", "methods_and_checks": ["Plane-wave PAW DFT on slabs in the DFT code. Learned potentials proposed the structures, r²SCAN+rVV10 converged them, and any other method is a single point on those. Energies have no zero-point terms. Each member has the fastest of its searched reactions, by transition-state theory at 250 °C and 10 Pa, so the sort can change along the series. A product can fall back until its by-product leaves, or until a further step uses it up, which is assumed to take a second. An H atom that splits off an arriving molecule on a metal is assumed not to return. The layer is one packing in a small periodic cell, on an ideal slab, and a missing molecule repeats in every cell. A real layer has a range of gaps, and boundaries and dirt, and can spread aside to make room. A co-reactant can also change it, as by hydrolysing a silane's remaining ligands. So these numbers don't say whether a real film grows. No barrier in a layer has been checked against a measurement. Forty cases on layers were searched again, from another seed and with twice the effort. In r²SCAN+rVV10, 76 bound states moved by 0.06 eV on average (5% of the binding), and three were lower by 0.2 to 0.9 eV. 126 reactions' tops moved by 0.15 eV (13% of their mean distance from the gas's level): 12 were lower by 0.2 to 1.3 eV, and 14 higher by 0.2 to 1.0. So the fastest rate at 250 °C moved over a hundredfold on 17 of 75 faces. Both searches share their potentials and their rules for sites, and can miss the same path. These are calculated steps on ideal slabs, and no forecast of whether or where a film grows, even where the methods agree. A rule that we built on such steps called 22 of 50 published cases of selective deposition rightly (44%), where always saying “no selectivity” gets 25."], "members": [{"member": "amorphous HfO₂ with 6.7 OH per nm²", "r²SCAN+rVV10": -1.96, "rev-vdW-DF2": -1.72, "optB88-vdW": -1.86, "HSE06-D3(BJ)": -2.06, "ωB97M-V": -2.0}, {"member": "bare TiN(100)", "r²SCAN+rVV10": -0.52, "rev-vdW-DF2": -0.42, "optB88-vdW": -0.6}]}, {"quantity": "the energy of the fastest reaction's top on the layer with one molecule missing, from the reactants, in eV"}]}